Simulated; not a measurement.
{"formula": "Zr5Al2Te2", "space_group": "Cmce", "property": "orbital make-up of the electronic states", "method": {"name": "r²SCAN, with Löwdin's projections of the states", "program": "our DFT code", "known_error": "In our tests on 61 crystals, our DFT code and VASP agreed within 0.05 eV on a centre and 1 point on a share nine times in ten, but another choice of orbitals often changes a share by 10 to 60% of itself, and typically moves a centre by 0.1 eV, or by 0.3 for an early metal's d and 0.7 for a metal's p."}, "notes": ["Our DFT code projects the states on free atoms' orbitals, made orthogonal by Löwdin's method, and our own script averages over energy, so counts and shares are approximate.", "A shell's centre is the mean energy of the middle 80% of its filled states, over all its element's atoms, and its marks are the means around their 10% and 90% points. Its count includes its share of the bonds, so a formally empty shell has one too.", "Energies are from the Fermi level, and states are counted down to −17 eV. A shell may have gaps between its marks, so its centre is a mean and needn't be a level. Weight in a distant band can pull a mark far out, and the centre too.", "Densities of states are of both spins, and are converged to about 5%, except beside narrow peaks and in dips. Those at the Fermi level are averaged over about 0.1 eV, so beside a steep edge they take in its tail.", "The rest of the states lies in shells that aren't named, such as most elements' outer s, or in no orbital, as between the atoms. Most metals' empty p shells aren't projected on, so their neighbours' counts and shares take in part of that weight.", "These states are calculated without spin–orbit coupling, which would split Te 5p."], "values": {"filled_shells": {"Zr 4d": {"electrons_per_atom": 3.2, "centre_eV": -1.92, "lower_mark_eV": -5.3, "upper_mark_eV": -0.4}, "Al 3p": {"electrons_per_atom": 2.4, "centre_eV": -2.24, "lower_mark_eV": -5.3, "upper_mark_eV": -1.1}, "Te 5s": {"electrons_per_atom": 1.6, "centre_eV": -12.81, "lower_mark_eV": -13.2, "upper_mark_eV": -11.4}, "Te 5p": {"electrons_per_atom": 4.3, "centre_eV": -4.62, "lower_mark_eV": -5.9, "upper_mark_eV": -2.9}}, "states_at_the_fermi_level_per_eV_per_atom": 0.42, "mean_states_per_eV_per_atom_in_ranges_from_the_fermi_level": {"−1.5 to 0 eV": 0.73, "−0.3 to 0 eV": 0.36, "0 to 0.3 eV": 0.63, "0 to 1.5 eV": 0.65}, "shares_at_the_fermi_level_percent": {"Zr 4d": 85, "Te 5p": 4, "Al 3p": 4, "the rest": 7}, "states_at_the_fermi_level_per_eV_per_atom_of_its_element": {"Zr 4d": 0.65, "Al 3p": 0.072, "Te 5s": 0.005, "Te 5p": 0.082}}, "structure": {"cell": {"a": 14.483, "b": 7.417, "c": 7.351}, "sites": [["Zr", "4a", 0, 0, 0], ["Zr", "16g", 0.128, 0.1662, 0.3325], ["Al", "8f", 0, 0.1266, 0.6256], ["Te", "8d", 0.2049, 0, 0]], "relaxed_in": "r²SCAN", "starting_structure": "a guess, made by putting other elements into another crystal's structure, and relaxing or resizing it with learned potentials"}, "ground_state": {"method": "r²SCAN", "program": "our DFT code", "energy_above_hull_meV_per_atom": 0, "magnetic_order": "none"}, "notes_on_the_results": {"notes": ["Within 1.5 eV of the Fermi level the density of states, per eV and atom and averaged over about 0.1 eV, is highest (1.22) at the lower end of that range. Within 1.5 eV of the Fermi level it is lowest (0.35) at −0.10 eV."]}, "run_times": {"this_property": ["Our DFT code, r²SCAN single point with density of states (18 atoms, 180 k-points, 900-point k-mesh for the density of states): 58 s on 16 vCPUs (AMD EPYC)."]}}